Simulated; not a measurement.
{"formula": "CsNbS6", "space_group": "Cc", "property": "Bader charges", "method": {"name": "r²SCAN+rVV10, with Bader's analysis of the density", "program": "our DFT code", "known_error": "In our tests on over 100 crystals, our DFT code's and VASP's mean charges of an element differed by 0.01 e in the median, and by about 0.3 e at most, in perchlorates, where our DFT code's match a calculation with all the electrons."}, "notes": ["Sites are numbered by element in the order of the structure's list, and are given only where an element's atoms differ by 0.05 e or more.", "A Bader charge is not an oxidation state: in a salt it's usually smaller, and in an alloy it also counts how the atoms share the space.", "Our own script averages the atoms' charges, and gives any maximum of the density on a bond between two like atoms of a non-metal or metalloid to those atoms.", "The remaining notes are on the crystal's structure and ground state.", "The gap in r²SCAN+rVV10 is typically 20 to 30% too narrow, by our tests."], "caution": "The crystal's structure or ground state is in some doubt; see the notes after the results.", "structure": {"cell": {"a": 8.473, "b": 14.114, "c": 7.187, "beta": 83.52}, "sites": [["Cs", "4a", 0, 0.1615, 0], ["Nb", "4a", 0.0163, 0.4832, 0.6787], ["S", "4a", 0.0874, 0.3158, 0.5713], ["S", "4a", 0.199, 0.3782, 0.1105], ["S", "4a", 0.2301, 0.0368, 0.3145], ["S", "4a", 0.2427, 0.4768, 0.8982], ["S", "4a", 0.3875, 0.1012, 0.4705], ["S", "4a", 0.4208, 0.1192, 0.9273]], "relaxed_in": "r²SCAN+rVV10", "starting_structure": "a guess, made by putting other elements into another crystal's structure, and relaxing or resizing it with learned potentials"}, "values": {"mean_charges_e": {"Cs": 0.84, "Nb": 1.9, "S": -0.46}, "charges_of_unlike_sites_e": {"S1": -0.51, "S2": -0.42, "S3": -0.45, "S4": -0.49, "S5": -0.43, "S6": -0.44}, "mean_basin_volumes_Å3": {"Cs": 38.2, "Nb": 11.5, "S": 26.5}}, "ground_state": {"method": "r²SCAN+rVV10", "program": "our DFT code", "energy_above_hull_meV_per_atom": 4, "magnetic_order": "none"}, "notes_on_the_results": {"notes": ["The basins leave out 2% of the cell, where the density is under 0.001 electrons per bohr³.", "The remaining notes are on the crystal's structure and ground state.", "The crystal's relaxation moved far from the starting structure."]}, "run_times": {"this_property": ["Our DFT code, r²SCAN+rVV10 single point with Bader charges (16 atoms, 96 k-points): 27 s on 16 vCPUs (Intel Xeon)."]}}